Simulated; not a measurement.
{"series": "Selective deposition: Ru(EtCp)₂ [bis(ethylcyclopentadienyl)ruthenium] on a layer of imidazole on each surface", "what_changes": "the surface", "about": "These values are gathered from the members' own records, and the series may have further members that aren't given here. A pair of members is compared in the methods that have both. The methods disagree on it if two put it in opposite orders, each by more than any stated margin, and it's otherwise too close to tell if one is within that margin. Signs are counted likewise. A percentage is null where the mean size is within the margin. Agreement between methods doesn't show that they're right.", "quantities": [{"quantity": "the whole precursor's adsorption energy on the full layer, in eV", "methods_and_checks": ["Plane-wave PAW DFT on slabs in the DFT code. Learned potentials proposed the structures, r²SCAN+rVV10 converged them, and any other method is a single point on those. Energies have no zero-point terms. Each member has the fastest of its searched reactions, by transition-state theory at 250 °C and 10 Pa, so the sort can change along the series. A product can fall back until its by-product leaves, or until a further step uses it up, which is assumed to take a second. An H atom that splits off an arriving molecule on a metal is assumed not to return. The layer is one packing in a small periodic cell, on an ideal slab, and a missing molecule repeats in every cell. A real layer has a range of gaps, and boundaries and dirt, and can spread aside to make room. A co-reactant can also change it, as by hydrolysing a silane's remaining ligands. So these numbers don't say whether a real film grows. No barrier in a layer has been checked against a measurement. Forty cases on layers were searched again, from another seed and with twice the effort. In r²SCAN+rVV10, 76 bound states moved by 0.06 eV on average (5% of the binding), and three were lower by 0.2 to 0.9 eV. 126 reactions' tops moved by 0.15 eV (13% of their mean distance from the gas's level): 12 were lower by 0.2 to 1.3 eV, and 14 higher by 0.2 to 1.0. So the fastest rate at 250 °C moved over a hundredfold on 17 of 75 faces. Both searches share their potentials and their rules for sites, and can miss the same path. These are calculated steps on ideal slabs, and no forecast of whether or where a film grows, even where the methods agree. A rule that we built on such steps called 22 of 50 published cases of selective deposition rightly (44%), where always saying “no selectivity” gets 25."], "members": [{"member": "bare Ru(0001)", "r²SCAN+rVV10": -0.89, "rev-vdW-DF2": -0.76, "optB88-vdW": -1.03}, {"member": "bare TiN(100)", "r²SCAN+rVV10": -0.9, "rev-vdW-DF2": -0.82, "optB88-vdW": -1.13}]}, {"quantity": "the energy of the fastest reaction's top on the full layer, from the reactants, in eV"}, {"quantity": "the whole precursor's adsorption energy on the layer with one molecule missing, in eV", "methods_and_checks": ["Plane-wave PAW DFT on slabs in the DFT code. Learned potentials proposed the structures, r²SCAN+rVV10 converged them, and any other method is a single point on those. Energies have no zero-point terms. Each member has the fastest of its searched reactions, by transition-state theory at 250 °C and 10 Pa, so the sort can change along the series. A product can fall back until its by-product leaves, or until a further step uses it up, which is assumed to take a second. An H atom that splits off an arriving molecule on a metal is assumed not to return. The layer is one packing in a small periodic cell, on an ideal slab, and a missing molecule repeats in every cell. A real layer has a range of gaps, and boundaries and dirt, and can spread aside to make room. A co-reactant can also change it, as by hydrolysing a silane's remaining ligands. So these numbers don't say whether a real film grows. No barrier in a layer has been checked against a measurement. Forty cases on layers were searched again, from another seed and with twice the effort. In r²SCAN+rVV10, 76 bound states moved by 0.06 eV on average (5% of the binding), and three were lower by 0.2 to 0.9 eV. 126 reactions' tops moved by 0.15 eV (13% of their mean distance from the gas's level): 12 were lower by 0.2 to 1.3 eV, and 14 higher by 0.2 to 1.0. So the fastest rate at 250 °C moved over a hundredfold on 17 of 75 faces. Both searches share their potentials and their rules for sites, and can miss the same path. These are calculated steps on ideal slabs, and no forecast of whether or where a film grows, even where the methods agree. A rule that we built on such steps called 22 of 50 published cases of selective deposition rightly (44%), where always saying “no selectivity” gets 25."], "members": [{"member": "bare Ru(0001)", "r²SCAN+rVV10": -1.04, "rev-vdW-DF2": -0.85, "optB88-vdW": -1.17}, {"member": "bare TiN(100)", "r²SCAN+rVV10": -1.4, "rev-vdW-DF2": -1.19, "optB88-vdW": -1.6}]}, {"quantity": "the energy of the fastest reaction's top on the layer with one molecule missing, from the reactants, in eV"}]}